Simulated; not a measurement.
{"formula": "FrLaMnSe3", "space_group": "Cmcm", "property": "Bader charges", "method": {"name": "r²SCAN+rVV10, with Bader's analysis of the density", "program": "our DFT code", "known_error": "In our tests on over 100 crystals, our DFT code's and VASP's mean charges of an element differed by 0.01 e in the median, and by about 0.3 e at most, in perchlorates, where our DFT code's match a calculation with all the electrons."}, "notes": ["A Bader charge is not an oxidation state: in a salt it's usually smaller, and in an alloy it also counts how the atoms share the space.", "Our own script averages the atoms' charges, and gives any maximum of the density on a bond between two like atoms of a non-metal or metalloid to those atoms.", "The values leave out spin–orbit coupling.", "The remaining notes are on the crystal's structure and ground state.", "Nearly all the compounds of Fr from which the hull is built are copies of like elements' compounds, so a missing competing phase is likelier than usual.", "Without a U, the gap in r²SCAN+rVV10 of a compound with moments on an open d shell can be several times too narrow.", "r²SCAN+rVV10 can choose the wrong magnetic order, or give one to a crystal that really has none."], "structure": {"cell": {"a": 4.37, "b": 15.916, "c": 11.599}, "sites": [["Fr", "4c", 0, 0.2615, 0.25], ["La", "4a", 0, 0, 0], ["Mn", "4c", 0, 0.5406, 0.25], ["Se", "4c", 0, 0.9507, 0.25], ["Se", "8f", 0, 0.379, 0.5654]], "relaxed_in": "r²SCAN+rVV10", "starting_structure": "a guess, made by putting other elements into another crystal's structure, with its cell estimated from like compounds, by learned potentials and a fit to DFT's volumes"}, "values": {"mean_charges_e": {"Fr": 0.81, "La": 1.84, "Mn": 1.04, "Se": -1.23}, "mean_basin_volumes_Å3": {"Fr": 43.8, "La": 21.9, "Mn": 15.0, "Se": 40.2}}, "ground_state": {"method": "r²SCAN+rVV10", "program": "our DFT code", "energy_above_hull_meV_per_atom": 18, "magnetic_order": "antiferromagnetic"}, "run_times": {"this_property": ["Our DFT code, r²SCAN+rVV10 single point with Bader charges (24 atoms, 60 k-points, spin-polarised): 99 s on 16 vCPUs (Intel Xeon)."]}}